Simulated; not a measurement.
{"material": "Cmcm TlI(001) on F-43m ZnSe(110)", "family": "junctions of semiconductors and insulators", "design": {"substrate": "ZnSe", "film": "TlI", "fit": 1}, "method": "One abrupt interface between two stoichiometric slabs in vacuum, at 0 K, with the film strained to the substrate. Indices are on the axes of each space group's standard setting. Each crystal was relaxed beforehand in r²SCAN+rVV10 in VASP. The learned potential PET-MAD ranked its faces and endings, and with D3 chose the arrangement, and but for magnetic metals and some other magnets set the film's thinning and inner displacements and each slab's far face, which DFT holds as they are. r²SCAN+rVV10 in our DFT code (PAW, 480 eV, dipole correction) relaxed up to 6 Å on each side of the interface, and the same atoms of each slab alone, for up to three pairs of endings. The values are those of the pair with the highest work of separation less the cost of its two cuts, which is the potential's less what the bare slabs gain in DFT. Band edges are those of the unstrained bulk crystals in HSE06, plus any spin–orbit shift, lined up by the atoms' potentials in each slab's middle, and followed to the interface along any field there. The spin–orbit shifts of TlI are HSE06's own, on that build. They're how far the whole zone's edges move, against the mean potential, when the coupling is turned on. The spin–orbit shifts of ZnSe are from r²SCAN in VASP.", "check_against_measurements": {"summary": "The valence offsets were compared with published measurements on 103 pairs, whatever face was measured, and the conduction offsets on 40, many of them derived from measured gaps. They were 0.91 and 0.93 eV off (root mean square). Half of the valence offsets were within 0.38 eV, but 19 missed by over 1 eV, and the worst by 3.9 eV. Sorted afterwards, those with a face that is said to be made neutral by a partly filled plane, or with a warning of a field, did no better than predicting no change, and those with a gap of over 6 eV were about 1.2 eV off. The work and the dipole are unchecked. About a fifth of the library was added after this comparison: most of its magnets, ordered alloys and semimetals, every crystal of over 24 atoms, and those with Pr, Nd or a noble gas.", "properties": {"valence offset": {"bar": "missed, with a mean error in a change of 0.92 eV, against a bar of 0.35 and 1.76 for predicting no change", "least_change_taken_as_resolved": "0.95 eV"}, "conduction offset": {"bar": "missed, with a mean error in a change of 0.70 eV, against a bar of 0.35 and 1.42 for predicting no change", "least_change_taken_as_resolved": "0.95 eV"}}}, "known_limit": "Our DFT code often warns that a k-mesh, which is shifted off Γ, lacks the crystal's symmetry. For 107 bulk crystals with that warning, the HSE06 gaps were within 0.1 eV of VASP's. Its effect on the slabs is untested.", "warnings": ["Nothing tests how far the two crystals would react in time, or whether this interface could be grown. Other faces, endings or oxygen contents can give very different values."], "caution": "Some of these results are doubtful; see the notes after them.", "substrate": {"formula": "ZnSe", "space_group": "F-43m", "lattice_lengths_A": [5.645, 5.645, 5.645], "face": "(110)", "cells_in_the_ending": 1, "outer_planes_before_relaxing": "ZnSe, ZnSe at 2.0 Å", "on_the_relaxed_bare_face": "each element's outermost atom lies at a depth of 0.0 Å for Se and 0.6 Å for Zn", "hse06_gap_eV": 2.34, "r2scan_rvv10_gap_without_spin_orbit_coupling_eV": 1.87, "spin_orbit_coupling_included": true, "bare_ionisation_energy_eV": 6.18, "bare_electron_affinity_eV": 3.84}, "film": {"formula": "TlI", "space_group": "Cmcm", "lattice_lengths_A": [4.593, 12.852, 5.215], "face": "(001)", "cells_in_the_ending": 1, "outer_planes_before_relaxing": "TlI, TlI at 2.6 Å", "on_the_relaxed_bare_face": "each element's outermost atom lies at a depth of 0.0 Å for I and 0.1 Å for Tl", "note": "The lattice lengths are the unstrained crystal's, and the bare levels the strained film's.", "hse06_gap_eV": 2.14, "r2scan_rvv10_gap_without_spin_orbit_coupling_eV": 2.4, "spin_orbit_coupling_included": true, "bare_ionisation_energy_eV": 5.62, "bare_electron_affinity_eV": 3.48}, "fit": "3 cells of TlI(001) on 4 of ZnSe(110), with [110] along [1-1-2], in 90.1 Å² and 122 atoms; the film is strained by +1.4% and +0.4% in the plane and −0.7% along its normal", "values": {"valence_offset_eV": -0.39, "conduction_offset_eV": -0.59, "work_of_separation_J_per_m2": 0.38, "shortest_distance_across_A": 2.72, "interface_dipole_eV": -0.95, "alignment": "staggered (type II), with the lower conduction edge in TlI and the higher valence edge in ZnSe"}, "standard_errors": {}, "definitions": {"valence_offset_eV": "The film's valence edge less the substrate's.", "conduction_offset_eV": "The film's conduction edge less the substrate's.", "work_of_separation_J_per_m2": "The energy to part the interface into two relaxed slabs, with the film still strained.", "shortest_distance_across_A": "The shortest distance between an atom of the substrate and one of the film.", "interface_dipole_eV": "How far joining raises the film's levels against the substrate's, from where a common vacuum level puts them."}, "search": ["the learned potential PET-MAD, with D3's dispersion, relaxed 32 placings, and has a work of separation of 0.38 J/m² for this one", "ZnSe ends, before relaxing and in one cell of its face, in ZnSe, ZnSe at 2.0 Å", "TlI ends, before relaxing and in one cell of its face, in TlI, TlI at 2.6 Å"], "other_endings": [], "bonding": "shortest distance across 2.72 Å (I–Zn, the film's atom first); contacts within 1.17 times their covalent radii and 0.7 Å of both atoms' shortest: I–Zn 3.3 per nm² at 2.72–2.81 Å, Tl–Se 3.3 per nm² at 3.02–3.06 Å", "structure": {"cell_A": [[3.991, 5.645, 0.0], [-11.974, 5.645, 0.0], [0.0, 0.0, 50.4]], "symbols": "Zn Se Zn Se Zn Se Zn Se Zn Se Zn Se Zn Se Zn Se Zn Se Zn Se Zn Se Zn Se Zn Se Zn Se Zn Se Zn Se Zn Se Zn Se Zn Se Zn Se Zn Se Zn Se Zn Se Zn Se Zn Se Zn Se Zn Se Zn Se Zn Se Zn Se Zn Se Zn Se Zn Se Zn Se Zn Se Zn Se Zn Se Zn Se Zn Se Zn Se Tl I Tl I Tl I Tl I Tl I Tl I Tl I Tl I Tl I Tl I Tl I Tl I Tl I Tl I Tl I Tl I Tl I Tl I Tl I Tl I Tl I", "substrate_atoms": 80, "positions_from_the_learned_potential_A": [[-5.99, 8.88, 7.58], [-7.99, 4.36, 6.95], [-7.98, 5.63, 9.02], [-5.99, 7.05, 9.12], [-5.99, 8.48, 11.11], [-7.98, 9.9, 11.07], [-7.98, 5.64, 13.08], [-5.99, 7.06, 13.08], [-5.99, 8.47, 15.08], [-7.98, 9.88, 15.08], [-7.98, 5.64, 17.08], [-5.99, 7.06, 17.08], [-5.99, 8.47, 19.07], [-7.98, 9.88, 19.07], [-7.96, 5.65, 21.04], [-5.97, 7.06, 21.08], [-5.99, 8.44, 23.12], [-7.96, 9.89, 23.04], [-7.92, 6.05, 24.5], [-5.99, 7.2, 25.2], [-5.99, 3.24, 7.58], [-3.99, 4.36, 6.95], [-3.99, 5.63, 9.02], [-2.0, 7.05, 9.12], [-5.99, 2.83, 11.11], [-7.98, 4.25, 11.07], [-3.99, 5.64, 13.08], [-2.0, 7.06, 13.08], [-2.0, 8.47, 15.08], [-7.98, 4.23, 15.08], [-3.99, 5.64, 17.08], [-2.0, 7.06, 17.08], [-5.99, 2.82, 19.07], [-7.98, 4.23, 19.07], [-3.99, 5.63, 21.09], [-2.0, 7.06, 21.07], [-1.95, 8.42, 23.1], [-7.95, 4.19, 23.03], [-4.02, 5.8, 24.97], [-1.97, 7.1, 25.12], [1.99, 3.24, 7.58], [-7.99, 10.0, 6.95], [-7.98, 11.28, 9.02], [-9.98, 7.05, 9.12], [2.0, 2.83, 11.11], [0.0, 4.25, 11.07], [0.0, 0.0, 13.08], [-9.98, 7.06, 13.08], [2.0, 2.82, 15.08], [0.0, 4.23, 15.08], [0.0, 0.0, 17.08], [-9.98, 7.06, 17.08], [2.0, 2.82, 19.07], [0.0, 4.23, 19.07], [0.0, 0.02, 21.05], [-9.97, 7.05, 21.04], [1.99, 2.88, 23.0], [-0.03, 4.22, 23.01], [0.02, 0.13, 24.91], [-9.95, 7.16, 24.99], [-2.0, 3.24, 7.58], [-0.0, 4.36, 6.95], [0.0, 5.63, 9.02], [-2.0, 1.41, 9.12], [-1.99, 2.83, 11.11], [-3.99, 4.25, 11.07], [0.0, 5.64, 13.08], [-2.0, 1.41, 13.08], [-2.0, 2.82, 15.08], [-3.99, 4.23, 15.08], [0.0, 5.64, 17.08], [-2.0, 1.41, 17.08], [-2.0, 2.82, 19.07], [-3.99, 4.23, 19.07], [-0.01, 5.66, 21.05], [-2.0, 1.42, 21.08], [-2.01, 2.79, 23.12], [-3.99, 4.23, 23.11], [0.01, 5.7, 24.91], [-2.01, 1.43, 25.14], [-9.25, 7.44, 43.4], [-6.45, 9.41, 43.45], [-4.94, 7.65, 40.91], [-7.68, 5.73, 40.89], [-9.4, 7.36, 38.24], [-6.64, 9.26, 38.23], [-4.97, 7.61, 35.64], [-7.73, 5.71, 35.65], [-9.4, 7.36, 33.06], [-6.64, 9.26, 33.05], [-5.14, 7.32, 30.37], [-7.91, 5.47, 30.39], [-9.55, 7.62, 27.97], [-7.56, 10.24, 27.36], [-6.59, 3.68, 43.4], [-3.79, 5.64, 43.45], [-2.28, 3.89, 40.91], [-1.03, 7.61, 40.89], [-6.74, 3.6, 38.24], [-3.98, 5.5, 38.23], [-2.31, 3.85, 35.64], [-1.08, 7.59, 35.65], [-6.74, 3.6, 33.06], [-3.98, 5.5, 33.05], [-2.06, 4.16, 30.16], [-1.3, 7.42, 30.24], [-3.14, 8.73, 27.44], [-4.19, 4.74, 27.53], [0.06, 5.56, 43.4], [-1.13, 1.88, 43.45], [-11.59, 5.77, 40.91], [1.63, 3.85, 40.89], [-0.09, 5.48, 38.24], [-1.32, 1.74, 38.23], [-11.62, 5.73, 35.64], [1.58, 3.82, 35.65], [-0.09, 5.48, 33.06], [-1.32, 1.74, 33.05], [-11.53, 5.78, 30.65], [1.65, 3.93, 30.71], [-2.32, 1.15, 28.19], [-0.08, 4.22, 27.18]], "relaxed_positions_A": [[-5.99, 8.88, 7.58], [-7.99, 4.36, 6.95], [-7.98, 5.63, 9.02], [-5.99, 7.05, 9.12], [-5.99, 8.48, 11.11], [-7.98, 9.9, 11.07], [-7.98, 5.64, 13.08], [-5.99, 7.06, 13.08], [-5.99, 8.47, 15.08], [-7.98, 9.88, 15.08], [-7.98, 5.64, 17.08], [-5.99, 7.06, 17.08], [-5.99, 8.47, 19.07], [-7.98, 9.88, 19.07], [-7.97, 5.65, 21.04], [-5.98, 7.06, 21.09], [-6.0, 8.44, 23.13], [-7.97, 9.88, 23.04], [-7.92, 6.04, 24.5], [-5.99, 7.19, 25.22], [-5.99, 3.24, 7.58], [-3.99, 4.36, 6.95], [-3.99, 5.63, 9.02], [-2.0, 7.05, 9.12], [-5.99, 2.83, 11.11], [-7.98, 4.25, 11.07], [-3.99, 5.64, 13.08], [-2.0, 7.06, 13.08], [-2.0, 8.47, 15.08], [-7.98, 4.23, 15.08], [-3.99, 5.64, 17.08], [-2.0, 7.06, 17.08], [-5.99, 2.82, 19.07], [-7.98, 4.23, 19.07], [-3.99, 5.63, 21.09], [-2.0, 7.06, 21.07], [-1.95, 8.42, 23.11], [-7.96, 4.19, 23.03], [-4.02, 5.81, 24.97], [-1.98, 7.12, 25.14], [1.99, 3.24, 7.58], [-7.99, 10.0, 6.95], [-7.98, 11.28, 9.02], [-9.98, 7.05, 9.12], [2.0, 2.83, 11.11], [0.0, 4.25, 11.07], [0.0, 0.0, 13.08], [-9.98, 7.06, 13.08], [2.0, 2.82, 15.08], [0.0, 4.23, 15.08], [0.0, 0.0, 17.08], [-9.98, 7.06, 17.08], [2.0, 2.82, 19.07], [0.0, 4.23, 19.07], [-0.0, 0.02, 21.05], [-9.97, 7.06, 21.05], [1.99, 2.88, 23.01], [-0.03, 4.22, 23.02], [0.01, 0.13, 24.9], [-9.96, 7.15, 25.0], [-2.0, 3.24, 7.58], [-0.0, 4.36, 6.95], [0.0, 5.63, 9.02], [-2.0, 1.41, 9.12], [-1.99, 2.83, 11.11], [-3.99, 4.25, 11.07], [0.0, 5.64, 13.08], [-2.0, 1.41, 13.08], [-2.0, 2.82, 15.08], [-3.99, 4.23, 15.08], [0.0, 5.64, 17.08], [-2.0, 1.41, 17.08], [-2.0, 2.82, 19.07], [-3.99, 4.23, 19.07], [-0.01, 5.66, 21.05], [-2.0, 1.42, 21.08], [-2.02, 2.79, 23.12], [-3.99, 4.24, 23.11], [-0.01, 5.71, 24.9], [-2.01, 1.43, 25.15], [-9.27, 7.44, 43.31], [-6.47, 9.4, 43.36], [-4.95, 7.65, 40.82], [-7.7, 5.73, 40.8], [-9.42, 7.36, 38.15], [-6.66, 9.26, 38.14], [-4.99, 7.61, 35.55], [-7.75, 5.7, 35.56], [-9.42, 7.36, 32.97], [-6.66, 9.26, 32.96], [-5.1, 7.34, 30.38], [-7.83, 5.51, 30.36], [-9.57, 7.61, 27.96], [-7.56, 10.18, 27.36], [-6.61, 3.68, 43.31], [-3.81, 5.64, 43.36], [-2.29, 3.89, 40.82], [-1.05, 7.61, 40.8], [-6.76, 3.6, 38.15], [-4.0, 5.5, 38.14], [-2.33, 3.85, 35.55], [-1.1, 7.58, 35.56], [-6.76, 3.6, 32.97], [-4.0, 5.5, 32.96], [-2.07, 4.16, 30.12], [-1.33, 7.43, 30.22], [-3.12, 8.69, 27.5], [-4.22, 4.75, 27.56], [0.04, 5.56, 43.31], [-1.15, 1.88, 43.36], [-11.61, 5.77, 40.82], [1.61, 3.85, 40.8], [-0.11, 5.48, 38.15], [-1.34, 1.73, 38.14], [-11.64, 5.73, 35.55], [1.56, 3.82, 35.56], [-0.11, 5.48, 32.97], [-1.34, 1.73, 32.96], [-11.52, 5.8, 30.58], [1.67, 3.95, 30.69], [-2.31, 1.15, 28.18], [-0.08, 4.23, 27.19]], "largest_force_eV_per_A": 0.042}, "notes_on_the_results": {"warnings": ["The joined cell has rearranged, moving an atom of I in TlI by 2.9 Å, and another search could end elsewhere.", "The comparison with measurements had no search of the whole zone, and took every spin–orbit shift from r²SCAN, so it doesn't test how the edges of TlI are found here."]}, "run_times": ["structure search with the learned potential PET-MAD and D3 (122 atoms): 164 s on 16 vCPUs (AMD EPYC).", "r²SCAN+rVV10 potentials and edges of a bulk crystal in our DFT code, 2 runs (2 to 4 atoms): 5 to 6 s each on 16 vCPUs (AMD EPYC, Intel Xeon).", "HSE06 band edges of a bulk crystal in our DFT code, 2 runs (2 to 4 atoms): 6 to 13 s each on 16 vCPUs (AMD EPYC).", "r²SCAN+rVV10 relaxation of a slab in our DFT code, 3 runs (42 to 122 atoms): 67 to 363 s each on 16 vCPUs (AMD EPYC, Intel Xeon).", "r²SCAN+rVV10 single point of a slab in our DFT code, 3 runs (42 to 122 atoms): 21 to 342 s each on 16 vCPUs (AMD EPYC, Intel Xeon).", "HSE06 band edges of ZnSe, at listed points and over the zone, in our DFT code (2 atoms): 10 s on 16 vCPUs (Intel Xeon).", "HSE06 band edges of TlI, at listed points and over the zone, in our DFT code (4 atoms): 14 s on 16 vCPUs (Intel Xeon).", "HSE06 band edges of TlI over the zone, without and with spin–orbit coupling, each started from r²SCAN, in our DFT code (4 atoms): 87 s on 16 vCPUs (Intel Xeon)."]}